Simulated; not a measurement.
{"formula": "K3GdSb2O6", "space_group": "P-3m1", "property": "refractive index and optical absorption", "method": {"name": "r²SCAN by independent particles, moved to HSE06's gap, without excitons, local fields, phonons or spin–orbit coupling", "program": "dft", "known_error": "We have no test on magnets, and in our tests on 54 other crystals with direct gaps over 1.2 eV, it missed the refractive index measured below the gap by 3% on average."}, "notes": ["In a magnet one shift for all transitions is crude, and those within an ion's own shell, which colour many such crystals, are missing. If p, d or f levels of Sb form a band edge, spin–orbit coupling mixes them, which can shrink the spread between polarisations. r²SCAN misplaces the f levels of Gd, so the transitions from or to them are unreliable.", "The onsets share the error of HSE06's gap. In our tests on 31 oxides and halides of Zn, Cd, Ga, In, Ge, Sn or Sb, HSE06's gap was nearly always narrower than the measured one, by 0.55 eV on average.", "The remaining notes are on the crystal's structure and ground state.", "The gap in r²SCAN is typically 20 to 30% too narrow, by our tests.", "r²SCAN can choose the wrong magnetic order, or give one to a crystal that really has none."], "caution": "The crystal's structure or ground state is in some doubt; see the notes after the results.", "values": {"refractive_index_at_long_wavelengths": 1.86, "electronic_permittivity": 3.47, "refractive_index_at_589_nm": 1.92, "refractive_index_at_589_nm_by_polarisation": {"across c": 1.95, "along c": 1.85}, "birefringence_at_long_wavelengths": 0.075, "birefringence_at_589_nm": 0.094, "abbe_number": 21, "onset_of_direct_absorption_at_1_per_μm_eV": 4.25, "onset_above_band_gap_eV": 0.46, "onset_of_direct_absorption_at_10_per_μm_eV": 4.48, "direct_absorption_at_589_nm_per_μm": 0, "efficiency_of_an_ideal_solar_cell_0.5_μm_thick_by_direct_absorption_percent": 0.0}, "structure": {"cell": {"a": 6.089, "c": 7.113}, "sites": [["K", "1a", 0, 0, 0], ["K", "2d", "1/3", "2/3", 0.3563], ["Gd", "1b", 0, 0, 0.5], ["Sb", "2d", "1/3", "2/3", 0.8266], ["O", "6i", 0.1738, 0.8262, 0.6929]], "relaxed_in": "r²SCAN", "starting_structure": "a guess, made by putting other elements into another crystal's structure, and relaxing or resizing it with learned potentials"}, "ground_state": {"method": "r²SCAN", "program": "dft", "energy_above_hull_meV_per_atom": 0, "magnetic_order": "ferromagnetic", "kind_of_order_is_decided_in_this_method": false}, "notes_on_the_results": {"notes": ["Every transition is moved up by 0.72 eV, which makes the least direct gap 4.23 eV, as in HSE06. The band gap in HSE06 is 3.78 eV, and without phonons nothing is absorbed between the two.", "The transition across r²SCAN's least direct gap, at Γ, is allowed: its Kane energy 2|p|²/m is 3.39 eV, as a mean over polarisations (5.1 across c and 0.00 along c). That is summed over the 2 transitions within about 0.03 eV of the lowest.", "Some polarisation reaches 1 per μm at 4.24 eV, and at 4.52 eV all of them do, a spread of 0.29 eV. By axis, it is first reached at 4.24 eV across c and 4.52 eV along c.", "Up to 11 eV, the mean ε₂, smoothed by 0.1 eV, has peaks of 4.2 at 4.7 eV, 2.6 at 5.2 eV and 4.4 at 7.8 eV.", "The remaining notes are on the crystal's structure and ground state.", "The magnetic order is undecided, since the lowest states are too close to rank with confidence.", "The gap depends on the order: in r²SCAN and on the same k-points, another state, with opposed spins and no net moment, has a gap that is 0.10 eV wider."]}, "run_times": {"this_property": ["HSE06 single point with band energies (12 atoms, 3×3×3 k-mesh, bands at 4 k-points, spin-polarised): 16 s on 16 vCPUs (AMD EPYC).", "r²SCAN single point with independent-particle optics (12 atoms, 180 k-points, 116 bands, k·p interpolation between the k-points, spin-polarised): 1.8 min on 4 vCPUs (Intel Xeon).", "r²SCAN single point with independent-particle optics (12 atoms, 180 k-points, 1 k-point for the optics, 37 empty bands, spin-polarised): 2.1 min on 4 vCPUs (Intel Xeon).", "Together these used 20 vCPU-minutes."]}}